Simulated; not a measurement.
{"material": "R-3m CdCN₂(01-12) on Pc Ag₂ZnSiO₄(010)", "family": "junctions of semiconductors and insulators", "design": {"substrate": "Ag2ZnSiO4", "film": "CdCN2", "fit": 1}, "method": "One abrupt interface between two stoichiometric slabs in vacuum, at 0 K, with the film strained to the substrate. Indices are on the axes of each space group's standard setting. Each crystal was relaxed beforehand in r²SCAN+rVV10 in VASP. The learned potential PET-MAD ranked its faces and endings, and with D3 chose the arrangement, and but for magnetic metals and some other magnets set the film's thinning and inner displacements and each slab's far face, which DFT holds as they are. r²SCAN+rVV10 in our DFT code (PAW, 480 eV, dipole correction) relaxed up to 6 Å on each side of the interface, and the same atoms of each slab alone, for up to three pairs of endings. The values are those of the pair with the highest work of separation less the cost of its two cuts, which is the potential's less what the bare slabs gain in DFT. Band edges are those of the unstrained bulk crystals in HSE06, plus any spin–orbit shift from r²SCAN in VASP, lined up by the atoms' potentials in each slab's middle, and followed to the interface along any field there.", "check_against_measurements": {"summary": "The valence offsets were compared with published measurements on 103 pairs, whatever face was measured, and the conduction offsets on 40, many of them derived from measured gaps. They were 0.91 and 0.93 eV off (root mean square). Half of the valence offsets were within 0.38 eV, but 19 missed by over 1 eV, and the worst by 3.9 eV. Sorted afterwards, those with a face that is said to be made neutral by a partly filled plane, or with a warning of a field, did no better than predicting no change, and those with a gap of over 6 eV were about 1.2 eV off. The work and the dipole are unchecked. About a fifth of the library was added after this comparison: most of its magnets, ordered alloys and semimetals, every crystal of over 24 atoms, and those with Pr, Nd or a noble gas.", "properties": {"valence offset": {"bar": "missed, with a mean error in a change of 0.92 eV, against a bar of 0.35 and 1.76 for predicting no change", "least_change_taken_as_resolved": "0.95 eV"}, "conduction offset": {"bar": "missed, with a mean error in a change of 0.70 eV, against a bar of 0.35 and 1.42 for predicting no change", "least_change_taken_as_resolved": "0.95 eV"}}}, "known_limit": "Our DFT code often warns that a k-mesh, which is shifted off Γ, lacks the crystal's symmetry. For 107 bulk crystals with that warning, the HSE06 gaps were within 0.1 eV of VASP's. Its effect on the slabs is untested.", "warnings": ["Nothing tests how far the two crystals would react in time, or whether this interface could be grown. Other faces, endings or oxygen contents can give very different values."], "substrate": {"formula": "Ag2ZnSiO4", "space_group": "Pc", "lattice_lengths_A": [5.418, 5.459, 8.739], "face": "(010)", "cells_in_the_ending": 1, "outer_planes_before_relaxing": "AgZnO, O at 0.3 Å, AgSiO at 0.8 Å, O at 1.4 Å", "on_the_relaxed_bare_face": "each element's outermost atom lies at a depth of 0.0 Å for O, 0.4 Å for Ag, 0.7 Å for Zn and 0.8 Å for Si", "hse06_gap_eV": 2.18, "r2scan_rvv10_gap_without_spin_orbit_coupling_eV": 0.99, "spin_orbit_coupling_included": true, "bare_ionisation_energy_eV": 6.98, "bare_electron_affinity_eV": 4.8}, "film": {"formula": "CdCN2", "space_group": "R-3m", "lattice_lengths_A": [3.533, 3.533, 14.586], "face": "(01-12)", "cells_in_the_ending": 1, "outer_planes_before_relaxing": "N, CdC at 0.5 Å, N at 1.0 Å, N at 2.8 Å", "on_the_relaxed_bare_face": "each element's outermost atom lies at a depth of 0.0 Å for N, 0.3 Å for C and 0.4 Å for Cd", "note": "The lattice lengths are the unstrained crystal's, and the bare levels the strained film's.", "hse06_gap_eV": 3.6, "r2scan_rvv10_gap_without_spin_orbit_coupling_eV": 2.73, "spin_orbit_coupling_included": true, "bare_ionisation_energy_eV": 5.67, "bare_electron_affinity_eV": 2.08}, "fit": "2 cells of CdCN₂(01-12) on 1 of Ag₂ZnSiO₄(010), with [01-1-1] along [100], in 37.6 Å² and 136 atoms; the film is strained by +2.9% and −1.8% in the plane and −0.6% along its normal", "values": {"valence_offset_eV": 0.66, "conduction_offset_eV": 2.08, "work_of_separation_J_per_m2": 1.16, "shortest_distance_across_A": 2.05, "interface_dipole_eV": -0.65, "alignment": "staggered (type II), with the lower conduction edge in Ag₂ZnSiO₄ and the higher valence edge in CdCN₂"}, "standard_errors": {}, "definitions": {"valence_offset_eV": "The film's valence edge less the substrate's.", "conduction_offset_eV": "The film's conduction edge less the substrate's.", "work_of_separation_J_per_m2": "The energy to part the interface into two relaxed slabs, with the film still strained.", "shortest_distance_across_A": "The shortest distance between an atom of the substrate and one of the film.", "interface_dipole_eV": "How far joining raises the film's levels against the substrate's, from where a common vacuum level puts them."}, "search": ["the learned potential PET-MAD, with D3's dispersion, relaxed 32 placings, and has a work of separation of 1.06 J/m² for this one", "Ag₂ZnSiO₄ ends, before relaxing and in one cell of its face, in AgZnO, O at 0.3 Å, AgSiO at 0.8 Å, O at 1.4 Å", "CdCN₂ ends, before relaxing and in one cell of its face, in N, CdC at 0.5 Å, N at 1.0 Å, N at 2.8 Å"], "other_endings": [], "bonding": "shortest distance across 2.05 Å (N–Zn, the film's atom first); contacts within 1.17 times their covalent radii and 0.7 Å of both atoms' shortest: N–Zn 2.7 per nm² at 2.05 Å, Cd–O 5.3 per nm² at 2.31–2.34 Å, N–Ag 2.7 per nm² at 2.47 Å", "structure": {"cell_A": [[5.418, 0.0, 0.0], [-0.117, 6.947, 0.0], [0.0, 0.0, 60.48]], "symbols": "O Zn Ag O O Ag Si O O Si Ag O O Ag Zn O O Zn Ag O O Ag Si O O Si Ag O O Ag Zn O O Zn Ag O O Ag Si O O Si Ag O O Ag Zn O O Zn Ag O O Ag Si O O Si Ag O O Ag Zn O O Zn Ag O O Ag Si O O Si Ag O O Ag Zn O N Cd C N N Cd C N N Cd C N N Cd C N N Cd C N N Cd C N N Cd C N N Cd C N N Cd C N N Cd C N N Cd C N N Cd C N N Cd C N N Cd C N", "substrate_atoms": 80, "positions_from_the_learned_potential_A": [[2.25, 6.5, 7.81], [0.16, 3.64, 8.53], [0.22, 0.05, 8.27], [1.98, 3.81, 8.16], [4.33, 5.03, 8.54], [2.63, 1.66, 8.3], [2.71, 5.21, 8.65], [4.94, 2.0, 9.26], [2.27, 5.39, 10.25], [-0.01, 1.7, 10.81], [-0.05, 5.24, 10.97], [1.58, 1.45, 10.92], [4.6, 0.39, 11.35], [2.7, 3.42, 11.35], [2.59, 6.92, 11.4], [5.01, 3.04, 11.68], [2.24, 6.5, 13.29], [-0.03, 3.46, 13.54], [-0.05, 6.92, 13.58], [1.87, 3.85, 13.61], [4.27, 4.94, 14.07], [2.66, 1.72, 14.08], [2.66, 5.18, 14.17], [4.98, 1.95, 14.7], [2.21, 5.43, 15.72], [0.01, 1.7, 16.25], [5.31, 5.2, 16.34], [1.62, 1.47, 16.35], [4.64, 0.38, 16.81], [2.72, 3.45, 16.84], [2.62, 6.93, 16.88], [5.01, 3.03, 17.13], [2.24, 6.5, 18.75], [-0.03, 3.46, 19.0], [-0.05, 6.92, 19.04], [1.87, 3.85, 19.07], [4.27, 4.94, 19.53], [2.66, 1.72, 19.54], [2.66, 5.18, 19.63], [4.98, 1.95, 20.15], [2.21, 5.43, 21.18], [0.01, 1.7, 21.71], [5.31, 5.2, 21.79], [1.62, 1.47, 21.81], [4.64, 0.38, 22.27], [2.72, 3.45, 22.29], [2.62, 6.93, 22.34], [5.01, 3.03, 22.59], [2.24, 6.5, 24.21], [-0.03, 3.46, 24.46], [-0.05, 6.92, 24.5], [1.87, 3.85, 24.53], [4.27, 4.94, 24.99], [2.66, 1.72, 25.0], [2.66, 5.18, 25.09], [4.98, 1.95, 25.61], [2.21, 5.43, 26.64], [0.01, 1.7, 27.17], [5.31, 5.2, 27.25], [1.62, 1.47, 27.27], [4.64, 0.38, 27.73], [2.72, 3.45, 27.75], [2.62, 6.93, 27.8], [5.01, 3.03, 28.05], [2.16, 6.48, 29.63], [5.36, 3.47, 29.92], [0.01, 0.1, 30.03], [1.84, 3.86, 30.02], [4.24, 4.99, 30.34], [2.59, 1.7, 30.4], [2.64, 5.19, 30.51], [4.88, 2.03, 31.13], [2.27, 5.49, 32.08], [0.0, 1.89, 32.68], [5.29, 5.45, 32.6], [1.59, 1.5, 32.66], [4.62, 0.62, 33.38], [2.64, 3.57, 33.28], [2.73, 0.08, 33.22], [5.18, 3.3, 33.46], [2.8, 5.71, 52.67], [1.43, 0.49, 52.33], [3.99, 5.7, 52.42], [5.2, 5.69, 52.13], [1.47, 3.96, 49.97], [5.3, 5.68, 49.68], [2.69, 0.47, 49.6], [3.86, 0.46, 49.22], [0.17, 5.64, 47.34], [4.1, 0.49, 46.86], [1.3, 5.7, 46.86], [2.43, 5.77, 46.38], [4.4, 3.9, 44.54], [2.8, 5.7, 44.06], [0.17, 0.49, 44.06], [1.3, 0.56, 43.57], [3.16, 5.64, 41.73], [1.67, 0.49, 41.25], [4.29, 5.7, 41.25], [-0.0, 5.77, 40.77], [1.88, 4.01, 38.89], [0.27, 5.71, 38.44], [3.06, 0.49, 38.47], [4.21, 0.48, 38.04], [0.46, 5.7, 36.03], [4.47, 0.56, 35.72], [1.57, 5.85, 35.52], [2.67, 6.0, 35.01], [2.86, 2.24, 52.67], [1.37, 3.96, 52.33], [4.05, 2.23, 52.42], [5.26, 2.21, 52.13], [1.52, 0.49, 49.97], [5.36, 2.21, 49.68], [2.63, 3.95, 49.6], [3.8, 3.93, 49.22], [0.23, 2.16, 47.34], [4.04, 3.96, 46.86], [1.36, 2.23, 46.86], [2.49, 2.3, 46.38], [4.46, 0.43, 44.54], [2.86, 2.23, 44.06], [0.11, 3.97, 44.06], [1.24, 4.04, 43.57], [3.22, 2.16, 41.73], [1.61, 3.96, 41.25], [4.35, 2.23, 41.25], [0.06, 2.3, 40.77], [1.92, 0.5, 38.91], [0.32, 2.25, 38.49], [3.02, 4.01, 38.43], [4.17, 4.0, 37.98], [0.64, 2.18, 36.21], [4.56, 3.91, 35.6], [1.79, 2.27, 35.8], [2.93, 2.36, 35.37]], "relaxed_positions_A": [[2.25, 6.5, 7.81], [0.16, 3.64, 8.53], [0.22, 0.05, 8.27], [1.98, 3.81, 8.16], [4.33, 5.03, 8.54], [2.63, 1.66, 8.3], [2.71, 5.21, 8.65], [4.94, 2.0, 9.26], [2.27, 5.39, 10.25], [-0.01, 1.7, 10.81], [-0.05, 5.24, 10.97], [1.58, 1.45, 10.92], [4.6, 0.39, 11.35], [2.7, 3.42, 11.35], [2.59, 6.92, 11.4], [5.01, 3.04, 11.68], [2.24, 6.5, 13.29], [-0.03, 3.46, 13.54], [-0.05, 6.92, 13.58], [1.87, 3.85, 13.61], [4.27, 4.94, 14.07], [2.66, 1.72, 14.08], [2.66, 5.18, 14.17], [4.98, 1.95, 14.7], [2.21, 5.43, 15.72], [0.01, 1.7, 16.25], [5.31, 5.2, 16.34], [1.62, 1.47, 16.35], [4.64, 0.38, 16.81], [2.72, 3.45, 16.84], [2.62, 6.93, 16.88], [5.01, 3.03, 17.13], [2.24, 6.5, 18.75], [-0.03, 3.46, 19.0], [-0.05, 6.92, 19.04], [1.87, 3.85, 19.07], [4.27, 4.94, 19.53], [2.66, 1.72, 19.54], [2.66, 5.18, 19.63], [4.98, 1.95, 20.15], [2.21, 5.43, 21.18], [0.01, 1.7, 21.71], [5.31, 5.2, 21.79], [1.62, 1.47, 21.81], [4.64, 0.38, 22.27], [2.72, 3.45, 22.29], [2.62, 6.93, 22.34], [5.01, 3.03, 22.59], [2.24, 6.5, 24.21], [-0.03, 3.46, 24.46], [-0.05, 6.92, 24.5], [1.87, 3.85, 24.53], [4.27, 4.94, 24.99], [2.66, 1.72, 25.0], [2.66, 5.18, 25.09], [4.98, 1.95, 25.61], [2.21, 5.43, 26.64], [0.01, 1.7, 27.17], [5.31, 5.2, 27.25], [1.62, 1.47, 27.27], [4.64, 0.38, 27.73], [2.72, 3.45, 27.75], [2.62, 6.93, 27.8], [5.01, 3.03, 28.05], [2.18, 6.51, 29.64], [5.36, 3.47, 29.92], [0.01, 0.07, 30.02], [1.84, 3.87, 30.0], [4.24, 4.98, 30.35], [2.61, 1.73, 30.41], [2.63, 5.2, 30.51], [4.9, 2.01, 31.12], [2.26, 5.48, 32.08], [0.01, 1.88, 32.67], [5.29, 5.45, 32.59], [1.6, 1.51, 32.67], [4.63, 0.61, 33.38], [2.68, 3.55, 33.23], [2.73, 0.07, 33.22], [5.16, 3.3, 33.44], [2.81, 5.71, 52.66], [1.44, 0.49, 52.32], [4.0, 5.7, 52.41], [5.21, 5.69, 52.11], [1.47, 3.96, 49.96], [5.31, 5.68, 49.67], [2.7, 0.47, 49.59], [3.87, 0.46, 49.21], [0.18, 5.64, 47.33], [4.11, 0.49, 46.85], [1.31, 5.7, 46.85], [2.44, 5.77, 46.37], [4.41, 3.9, 44.53], [2.81, 5.7, 44.04], [0.18, 0.49, 44.04], [1.31, 0.56, 43.56], [3.17, 5.64, 41.72], [1.68, 0.49, 41.24], [4.3, 5.7, 41.24], [0.01, 5.77, 40.76], [1.89, 4.03, 38.88], [0.28, 5.72, 38.43], [3.07, 0.49, 38.46], [4.22, 0.48, 38.03], [0.44, 5.7, 36.02], [4.47, 0.57, 35.71], [1.55, 5.86, 35.52], [2.65, 6.02, 35.01], [2.87, 2.24, 52.66], [1.38, 3.96, 52.32], [4.06, 2.23, 52.41], [5.26, 2.21, 52.11], [1.53, 0.49, 49.96], [5.37, 2.21, 49.67], [2.64, 3.94, 49.59], [3.81, 3.93, 49.21], [0.24, 2.16, 47.33], [4.05, 3.96, 46.85], [1.37, 2.23, 46.85], [2.5, 2.3, 46.37], [4.47, 0.43, 44.53], [2.86, 2.23, 44.04], [0.12, 3.97, 44.04], [1.25, 4.03, 43.56], [3.22, 2.16, 41.72], [1.62, 3.96, 41.24], [4.35, 2.23, 41.24], [0.06, 2.3, 40.76], [1.92, 0.51, 38.9], [0.33, 2.26, 38.48], [3.03, 4.01, 38.43], [4.18, 4.0, 37.98], [0.64, 2.18, 36.21], [4.57, 3.91, 35.59], [1.8, 2.28, 35.8], [2.95, 2.37, 35.38]], "largest_force_eV_per_A": 0.045}, "run_times": ["structure search with the learned potential PET-MAD and D3 (136 atoms): 331 s on 16 vCPUs (AMD EPYC).", "r²SCAN+rVV10 potentials and edges of a bulk crystal in our DFT code, 2 runs (4 to 16 atoms): 4 to 14 s each on 16 vCPUs (AMD EPYC, Intel Xeon).", "HSE06 band edges of a bulk crystal in our DFT code, 2 runs (4 to 16 atoms): 6 to 18 s each on 16 vCPUs (AMD EPYC).", "r²SCAN+rVV10 relaxation of a slab in our DFT code, 3 runs (56 to 136 atoms): 49 to 375 s each on 16 vCPUs (AMD EPYC).", "r²SCAN+rVV10 single point of a slab in our DFT code, 3 runs (56 to 136 atoms): 21 to 150 s each on 16 vCPUs (AMD EPYC)."]}